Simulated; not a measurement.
{"formula": "Nb5FeRu10B4", "space_group": "P4/m", "property": "orbital make-up of the electronic states", "method": {"name": "r²SCAN, with Löwdin's projections of the states", "program": "our DFT code", "known_error": "In our tests on 61 crystals, our DFT code and VASP agreed within 0.05 eV on a centre and 1 point on a share nine times in ten, but another choice of orbitals often changes a share by 10 to 60% of itself, and typically moves a centre by 0.1 eV, or by 0.3 for an early metal's d and 0.7 for a metal's p."}, "notes": ["Our DFT code projects the states on free atoms' orbitals, made orthogonal by Löwdin's method, and our own script averages over energy, so counts and shares are approximate.", "A shell's centre is the mean energy of the middle 80% of its filled states, over all its element's atoms, and its marks are the means around their 10% and 90% points. Its count includes its share of the bonds, so a formally empty shell has one too.", "Energies are from the Fermi level, and states are counted down to −12 eV, or −17 for Nb 4d and B 2p. A shell may have gaps between its marks, so its centre is a mean and needn't be a level. Weight in a distant band can pull a mark far out, and the centre too.", "Densities of states are of both spins, and are converged to about 5%, except beside narrow peaks and in dips. Those at the Fermi level are averaged over about 0.1 eV, so beside a steep edge they take in its tail.", "The rest of the states lies in shells that aren't named, such as most elements' outer s, or in no orbital, as between the atoms. Most metals' empty p shells aren't projected on, so their neighbours' counts and shares take in part of that weight.", "The remaining notes are on the crystal's structure and ground state.", "r²SCAN can give a metal moments that are too large, or that the real one lacks, and can choose the wrong order."], "structure": {"cell": {"a": 9.312, "c": 2.997}, "sites": [["Nb", "1a", 0, 0, 0], ["Nb", "4j", 0.1791, 0.3258, 0], ["Fe", "1c", 0.5, 0.5, 0], ["Ru", "2f", 0, 0.5, 0.5], ["Ru", "4k", 0.0726, 0.7808, 0.5], ["Ru", "4k", 0.2862, 0.5693, 0.5], ["B", "4j", 0.1288, 0.6175, 0]], "relaxed_in": "r²SCAN", "starting_structure": "a guess, made by putting other elements into another crystal's structure, and relaxing or resizing it with learned potentials"}, "values": {"filled_shells": {"Nb 4d": {"electrons_per_atom": 4.0, "centre_eV": -2.99, "lower_mark_eV": -5.5, "upper_mark_eV": -0.8}, "Fe 3d": {"electrons_per_atom": 6.4, "centre_eV": -3.67, "lower_mark_eV": -5.3, "upper_mark_eV": -1.4}, "Ru 4d": {"electrons_per_atom": 7.2, "centre_eV": -3.14, "lower_mark_eV": -5.7, "upper_mark_eV": -1.0}, "B 2p": {"electrons_per_atom": 2.4, "centre_eV": -4.57, "lower_mark_eV": -6.4, "upper_mark_eV": -1.6}}, "states_at_the_fermi_level_per_eV_per_atom": 0.31, "mean_states_per_eV_per_atom_in_ranges_from_the_fermi_level": {"−1.5 to 0 eV": 0.69, "−0.3 to 0 eV": 0.36, "0 to 0.3 eV": 0.27, "0 to 1.5 eV": 0.7}, "shares_at_the_fermi_level_percent": {"Ru 4d": 46, "Nb 4d": 37, "Fe 3d": 4, "B 2p": 4, "the rest": 8}, "states_at_the_fermi_level_per_eV_per_atom_of_its_element": {"Nb 4d": 0.47, "Fe 3d": 0.26, "Ru 4d": 0.29, "B 2p": 0.064}}, "ground_state": {"method": "r²SCAN", "program": "our DFT code", "energy_above_hull_meV_per_atom": 0, "magnetic_order": "antiferromagnetic"}, "notes_on_the_results": {"notes": ["Within 1.5 eV of the Fermi level the density of states, per eV and atom and averaged over about 0.1 eV, is highest (1.19) at +1.05 eV. Within 1.5 eV of the Fermi level it is lowest (0.25) at +0.25 eV."]}, "run_times": {"this_property": ["Our DFT code, r²SCAN single point with density of states (40 atoms, 108 k-points, 550-point k-mesh for the density of states, spin-polarised): 3.6 min on 16 vCPUs (AMD EPYC)."]}}